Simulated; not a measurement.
{"material": "Fm-3m LaBi(100) on Aea2 Si₂CN₄(100)", "family": "metals on semiconductors and insulators", "design": {"substrate": "Si2CN4", "film": "LaBi", "fit": 1}, "method": "One abrupt interface between two stoichiometric slabs in vacuum, at 0 K, with the film strained to the substrate. Indices are on the axes of each space group's standard setting. Each crystal was relaxed beforehand in r²SCAN+rVV10 in VASP. The learned potential PET-MAD ranked its faces and endings, and with D3 chose the arrangement, and but for magnetic metals and some other magnets set the film's thinning and inner displacements and each slab's far face, which DFT holds as they are. r²SCAN+rVV10 in our DFT code (PAW, 480 eV, dipole correction) relaxed up to 6 Å on each side of the interface, and the same atoms of each slab alone, for up to three pairs of endings. The values are those of the pair with the highest work of separation less the cost of its two cuts, which is the potential's less what the bare slabs gain in DFT. Band edges are those of the unstrained bulk crystals in HSE06, plus any spin–orbit shift from r²SCAN in VASP, lined up by the atoms' potentials in each slab's middle, and followed to the interface along any field there.", "check_against_measurements": {"summary": "The barriers were compared with published measurements on 249 pairs, whatever face was measured and with a pair's two barriers related by its measured gap, and were 0.45 eV off for electrons and 0.53 for holes (root mean square), with the largest misses on wide gaps. Their differences between two substrates under one metal beat predicting none, though for electrons only narrowly without the gaps of over 5 eV, but those between two metals on one substrate didn't: they were 0.44 eV off against 0.38, though 70% of those measured at 0.2 eV or more had the right sign. The works were compared with those of 62 pairs, mostly from liquid drops on ceramics or glass and then raised by 28% (the median by which the solid metals' calculated surface energies exceed their liquids' measured surface tensions), and were 0.76 J/m² too high on average, most of all on nitrides, SiC and diamond, and their differences were worse than predicting none (1.04 against 0.54 J/m²). The dipole is unchecked. Where two metals' barriers were calculated to differ by 0.65 eV or more, the measured difference was typically a third of that, so a ranking of metals is the calculation's, and may not hold in real contacts. The 25 electron barriers that were calculated at 0.6 eV or less, with 1.5 eV or more for holes, were 0.5 eV too low on average. About a fifth of the library was added after this comparison: most of its magnets, ordered alloys and semimetals, every crystal of over 24 atoms, and those with Pr, Nd or a noble gas. Eleven electron barriers with those metals, seven of them Cr's, were then 0.77 eV off, or 0.43 without Cr on BN, which was 2.2 eV too low. Three more were stopped unfinished.", "properties": {"electron barrier": {"bar": "missed, with an error in a change of substrate of 0.63 eV, against a bar of 0.40 and 1.31 for predicting no change", "least_change_taken_as_resolved": "0.65 eV"}, "hole barrier": {"bar": "missed, with an error in a change of substrate of 0.80 eV, against a bar of 0.40 and 1.71 for predicting no change", "least_change_taken_as_resolved": "0.8 eV"}}, "failed": {"a barrier's change between two metals on one substrate": "an error of 0.44 eV, against a bar of 0.40 and 0.38 for predicting no change", "work of separation": "an error in a change of 1.04 J/m², against a bar of 0.45 and 0.54 for predicting no change"}}, "known_limit": "Against measurements of liquid metals on crystals with a gap, this method's works of separation did worse than predicting no change. They are those of ideal, clean faces, and can be many times the measured ones, above all on diamond, SiC and nitrides. Our DFT code often warns that a k-mesh, which is shifted off Γ, lacks the crystal's symmetry. For 107 bulk crystals with that warning, the HSE06 gaps were within 0.1 eV of VASP's. Its effect on the slabs is untested.", "warnings": ["Nothing tests how far the two crystals would react in time, or whether this interface could be grown. Other faces, endings or oxygen contents can give very different values."], "caution": "Some of these results are doubtful; see the notes after them.", "substrate": {"formula": "Si2CN4", "space_group": "Aea2", "lattice_lengths_A": [5.447, 13.937, 4.835], "face": "(100)", "cells_in_the_ending": 1, "outer_planes_before_relaxing": "SiN, CN₂ at 0.7 Å, SiN at 1.3 Å, SiN at 2.8 Å", "on_the_relaxed_bare_face": "each element's outermost atom lies at a depth of 0.0 Å for N, 0.4 Å for C and 0.5 Å for Si", "hse06_gap_eV": 5.77, "r2scan_rvv10_gap_without_spin_orbit_coupling_eV": 4.9, "spin_orbit_coupling_included": false, "bare_ionisation_energy_eV": 7.69, "bare_electron_affinity_eV": 1.92}, "film": {"formula": "LaBi", "space_group": "Fm-3m", "lattice_lengths_A": [6.63, 6.63, 6.63], "face": "(100)", "cells_in_the_ending": 1, "outer_planes_before_relaxing": "LaBi, LaBi at 3.3 Å", "on_the_relaxed_bare_face": "each element's outermost atom lies at a depth of 0.0 Å for Bi and 0.2 Å for La", "note": "The lattice lengths are the unstrained crystal's, and the bare levels the strained film's.", "bare_work_function_eV": 3.81}, "fit": "3 cells of LaBi(100) on 2 of Si₂CN₄(100), with [011] along [001], in 67.4 Å² and 122 atoms; the film is strained by +3.1% and −0.9% in the plane and +0.0% along its normal", "values": {"electron_barrier_eV": 2.99, "hole_barrier_eV": 2.78, "work_of_separation_J_per_m2": 1.0, "shortest_distance_across_A": 2.42, "interface_dipole_eV": -1.1}, "standard_errors": {"electron_barrier_eV": 0.08, "hole_barrier_eV": 0.08, "interface_dipole_eV": 0.08}, "definitions": {"electron_barrier_eV": "The substrate's conduction edge less the Fermi level.", "hole_barrier_eV": "The Fermi level less the substrate's valence edge.", "work_of_separation_J_per_m2": "The energy to part the interface into two relaxed slabs, with the film still strained.", "shortest_distance_across_A": "The shortest distance between an atom of the substrate and one of the film.", "interface_dipole_eV": "How far joining raises the film's levels against the substrate's, from where a common vacuum level puts them.", "standard_errors": "Rough allowances for tied endings, a field in a slab, charge in r²SCAN's bands or a semimetal's gap on the k-mesh. They aren't statistical, and leave out the method's own error."}, "search": ["the learned potential PET-MAD, with D3's dispersion, relaxed 32 placings, and has a work of separation of 1.10 J/m² for this one", "Si₂CN₄ ends, before relaxing and in one cell of its face, in SiN, CN₂ at 0.7 Å, SiN at 1.3 Å, SiN at 2.8 Å", "LaBi ends, before relaxing and in one cell of its face, in LaBi, LaBi at 3.3 Å"], "other_endings": [], "bonding": "shortest distance across 2.42 Å (La–N, the film's atom first); contacts within 1.17 times their covalent radii and 0.7 Å of both atoms' shortest: La–N 5.9 per nm² at 2.42–2.76 Å, Bi–Si 3.0 per nm² at 2.72–2.81 Å, La–C 1.5 per nm² at 3.04 Å, La–Si 1.5 per nm² at 3.30 Å", "structure": {"cell_A": [[4.835, 0.0, 0.0], [0.0, 13.937, 0.0], [0.0, 0.0, 43.2]], "symbols": "N Si N C N Si N N Si N C N Si N N Si N C N Si N N Si N C N Si N N Si N C N Si N N Si N C N Si N N Si N C N Si N N Si N C N Si N N Si N C N Si N N Si N C N Si N N Si N C N Si N N Si N C N Si N N Si N C N Si N N Si N C N Si N La Bi La Bi La Bi La Bi La Bi La Bi La Bi La Bi La Bi La Bi La Bi La Bi", "substrate_atoms": 98, "positions_from_the_learned_potential_A": [[4.1, 2.68, 6.7], [2.61, 2.33, 7.2], [1.89, 0.84, 7.13], [2.13, 13.57, 7.16], [4.68, 5.42, 7.19], [4.81, 3.79, 7.72], [1.66, 3.5, 8.0], [4.1, 3.74, 9.34], [2.42, 4.1, 9.45], [2.15, 5.76, 9.64], [4.62, 13.9, 9.94], [4.61, 1.13, 10.22], [0.0, 2.79, 10.56], [1.67, 3.19, 10.72], [4.1, 3.17, 12.07], [2.42, 2.82, 12.23], [2.14, 1.2, 12.61], [2.18, 0.0, 12.75], [4.56, 5.77, 12.89], [0.01, 4.15, 13.28], [1.68, 3.8, 13.43], [4.1, 3.8, 14.8], [2.42, 4.15, 14.95], [2.14, 5.77, 15.34], [4.59, 0.0, 15.48], [4.56, 1.2, 15.62], [0.01, 2.82, 16.0], [1.68, 3.17, 16.16], [4.1, 3.17, 17.52], [2.42, 2.82, 17.67], [2.14, 1.2, 18.06], [2.18, 0.0, 18.2], [4.56, 5.77, 18.34], [0.01, 4.15, 18.73], [1.68, 3.8, 18.88], [4.16, 3.78, 20.26], [2.48, 4.17, 20.37], [2.23, 5.8, 20.79], [4.65, 0.02, 20.99], [4.66, 1.19, 21.28], [0.13, 2.84, 21.47], [1.83, 3.14, 21.6], [4.3, 3.34, 22.99], [2.6, 3.09, 23.15], [2.44, 1.43, 23.82], [2.46, 0.25, 23.49], [4.43, 5.87, 24.2], [0.3, 4.27, 24.18], [1.97, 4.26, 24.17], [1.68, 9.65, 6.7], [0.19, 9.3, 7.2], [4.3, 7.8, 7.13], [4.55, 6.6, 7.16], [2.27, 12.39, 7.19], [2.4, 10.76, 7.72], [4.08, 10.46, 8.0], [1.68, 10.71, 9.34], [0.0, 11.07, 9.45], [4.56, 12.73, 9.64], [2.2, 6.93, 9.94], [2.19, 8.1, 10.22], [2.42, 9.76, 10.56], [4.09, 10.16, 10.72], [1.68, 10.14, 12.07], [0.01, 9.78, 12.23], [4.56, 8.16, 12.61], [4.59, 6.97, 12.75], [2.14, 12.74, 12.89], [2.42, 11.12, 13.28], [4.1, 10.77, 13.43], [1.68, 10.77, 14.8], [0.01, 11.12, 14.95], [4.56, 12.74, 15.34], [2.18, 6.97, 15.48], [2.14, 8.16, 15.62], [2.42, 9.78, 16.0], [4.1, 10.14, 16.16], [1.68, 10.14, 17.52], [0.01, 9.78, 17.67], [4.56, 8.16, 18.06], [4.59, 6.97, 18.2], [2.14, 12.74, 18.34], [2.42, 11.12, 18.73], [4.1, 10.77, 18.88], [1.62, 10.76, 20.22], [4.79, 11.14, 20.39], [4.58, 12.79, 20.74], [2.17, 6.99, 21.0], [2.06, 8.16, 21.25], [2.29, 9.83, 21.48], [3.96, 10.19, 21.6], [1.45, 10.35, 22.95], [4.65, 9.87, 23.14], [4.58, 8.13, 23.34], [4.55, 7.01, 23.73], [2.53, 13.0, 23.29], [2.3, 11.41, 24.03], [3.75, 10.6, 24.38], [0.73, 7.73, 36.35], [3.15, 10.05, 36.5], [3.15, 10.05, 33.22], [0.73, 7.72, 33.15], [0.72, 7.7, 29.94], [3.19, 10.09, 29.97], [3.36, 9.93, 26.63], [0.89, 7.82, 26.81], [0.73, 3.08, 36.35], [3.15, 5.4, 36.5], [3.15, 5.4, 33.22], [0.73, 3.07, 33.15], [0.68, 3.11, 29.88], [3.1, 5.38, 29.88], [2.9, 5.44, 26.25], [0.35, 3.17, 26.68], [0.73, 12.37, 36.35], [3.15, 0.75, 36.5], [3.15, 0.75, 33.22], [0.73, 12.37, 33.15], [0.77, 12.35, 29.81], [3.13, 0.75, 29.75], [3.0, 0.85, 26.41], [0.99, 12.28, 26.35]], "relaxed_positions_A": [[4.1, 2.68, 6.7], [2.61, 2.33, 7.2], [1.89, 0.84, 7.13], [2.13, 13.57, 7.16], [4.68, 5.42, 7.19], [4.81, 3.79, 7.72], [1.66, 3.5, 8.0], [4.1, 3.74, 9.34], [2.42, 4.1, 9.45], [2.15, 5.76, 9.64], [4.62, 13.9, 9.94], [4.61, 1.13, 10.22], [0.0, 2.79, 10.56], [1.67, 3.19, 10.72], [4.1, 3.17, 12.07], [2.42, 2.82, 12.23], [2.14, 1.2, 12.61], [2.18, 0.0, 12.75], [4.56, 5.77, 12.89], [0.01, 4.15, 13.28], [1.68, 3.8, 13.43], [4.1, 3.8, 14.8], [2.42, 4.15, 14.95], [2.14, 5.77, 15.34], [4.59, 0.0, 15.48], [4.56, 1.2, 15.62], [0.01, 2.82, 16.0], [1.68, 3.17, 16.16], [4.1, 3.17, 17.52], [2.42, 2.82, 17.67], [2.14, 1.2, 18.06], [2.18, 0.0, 18.2], [4.56, 5.77, 18.34], [0.01, 4.15, 18.73], [1.68, 3.8, 18.88], [4.16, 3.79, 20.26], [2.48, 4.18, 20.38], [2.22, 5.82, 20.75], [4.64, 0.03, 20.97], [4.67, 1.2, 21.25], [0.14, 2.85, 21.48], [1.83, 3.16, 21.6], [4.31, 3.33, 22.99], [2.61, 3.1, 23.16], [2.42, 1.45, 23.81], [2.48, 0.26, 23.48], [4.45, 5.85, 24.17], [0.32, 4.27, 24.19], [1.99, 4.27, 24.18], [1.68, 9.65, 6.7], [0.19, 9.3, 7.2], [4.3, 7.8, 7.13], [4.55, 6.6, 7.16], [2.27, 12.39, 7.19], [2.4, 10.76, 7.72], [4.08, 10.46, 8.0], [1.68, 10.71, 9.34], [0.0, 11.07, 9.45], [4.56, 12.73, 9.64], [2.2, 6.93, 9.94], [2.19, 8.1, 10.22], [2.42, 9.76, 10.56], [4.09, 10.16, 10.72], [1.68, 10.14, 12.07], [0.01, 9.78, 12.23], [4.56, 8.16, 12.61], [4.59, 6.97, 12.75], [2.14, 12.74, 12.89], [2.42, 11.12, 13.28], [4.1, 10.77, 13.43], [1.68, 10.77, 14.8], [0.01, 11.12, 14.95], [4.56, 12.74, 15.34], [2.18, 6.97, 15.48], [2.14, 8.16, 15.62], [2.42, 9.78, 16.0], [4.1, 10.14, 16.16], [1.68, 10.14, 17.52], [0.01, 9.78, 17.67], [4.56, 8.16, 18.06], [4.59, 6.97, 18.2], [2.14, 12.74, 18.34], [2.42, 11.12, 18.73], [4.1, 10.77, 18.88], [1.61, 10.76, 20.22], [4.78, 11.14, 20.41], [4.56, 12.79, 20.72], [2.15, 7.0, 21.0], [2.02, 8.17, 21.25], [2.28, 9.84, 21.5], [3.95, 10.21, 21.61], [1.43, 10.37, 22.95], [4.63, 9.87, 23.17], [4.55, 8.13, 23.35], [4.53, 7.0, 23.73], [2.55, 13.0, 23.32], [2.29, 11.41, 24.04], [3.73, 10.6, 24.39], [0.75, 7.73, 36.35], [3.17, 10.04, 36.5], [3.17, 10.04, 33.22], [0.75, 7.72, 33.15], [0.76, 7.68, 29.92], [3.21, 10.06, 29.98], [3.34, 9.91, 26.68], [0.84, 7.77, 26.74], [0.75, 3.08, 36.35], [3.17, 5.4, 36.5], [3.17, 5.4, 33.22], [0.75, 3.07, 33.15], [0.7, 3.11, 29.9], [3.13, 5.37, 29.87], [2.94, 5.43, 26.35], [0.4, 3.1, 26.65], [0.75, 12.37, 36.35], [3.17, 0.75, 36.5], [3.17, 0.75, 33.22], [0.75, 12.36, 33.15], [0.8, 12.31, 29.85], [3.16, 0.73, 29.75], [3.04, 0.79, 26.42], [0.93, 12.28, 26.34]], "largest_force_eV_per_A": 0.078}, "notes_on_the_results": {"warnings": ["LaBi has few states at its Fermi level, which its faces, strain or doping can therefore move, and it's calculated without spin–orbit coupling. On this k-mesh its slab shows a gap of 0.17 eV, within which that level is unsure, and the standard errors allow half of it."]}, "run_times": ["structure search with the learned potential PET-MAD and D3 (122 atoms): 307 s on 16 vCPUs (Intel Xeon).", "r²SCAN+rVV10 potentials and edges of a bulk crystal in our DFT code (14 atoms): 5 s on 16 vCPUs (AMD EPYC).", "HSE06 band edges of a bulk crystal in our DFT code (14 atoms): 16 s on 16 vCPUs (AMD EPYC).", "r²SCAN+rVV10 relaxation of a slab in our DFT code, 3 runs (24 to 122 atoms): 54 to 277 s each on 16 vCPUs (AMD EPYC).", "r²SCAN+rVV10 single point of a slab in our DFT code (122 atoms): 144 s on 60 vCPUs (Intel Xeon).", "r²SCAN+rVV10 single point of a slab in our DFT code, 2 runs (24 to 98 atoms): 102 to 152 s each on 16 vCPUs (AMD EPYC)."]}